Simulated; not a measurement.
{"material": "I4mm Pb₂ZrTiO₆(110) [perovskite (100)] on Fdd2 Sr₃P₄(110)", "family": "junctions of semiconductors and insulators", "design": {"substrate": "Sr3P4", "film": "Pb2ZrTiO6", "fit": 1}, "method": "One abrupt interface between two stoichiometric slabs in vacuum, at 0 K, with the film strained to the substrate. Indices are on the axes of each space group's standard setting. Each crystal was relaxed beforehand in r²SCAN+rVV10 in VASP. The learned potential PET-MAD ranked its faces and endings, and with D3 chose the arrangement, and but for magnetic metals and some other magnets set the film's thinning and inner displacements and each slab's far face, which DFT holds as they are. r²SCAN+rVV10 in our DFT code (PAW, 480 eV, dipole correction) relaxed up to 6 Å on each side of the interface, and the same atoms of each slab alone, for up to three pairs of endings. The values are those of the pair with the highest work of separation less the cost of its two cuts, which is the potential's less what the bare slabs gain in DFT. Band edges are those of the unstrained bulk crystals in HSE06, plus any spin–orbit shift, lined up by the atoms' potentials in each slab's middle, and followed to the interface along any field there. The spin–orbit shifts of Pb₂ZrTiO₆ are HSE06's own, on that build. They're how far the whole zone's edges move, against the mean potential, when the coupling is turned on. The spin–orbit shifts of Sr₃P₄ are from r²SCAN in VASP.", "check_against_measurements": {"summary": "The valence offsets were compared with published measurements on 103 pairs, whatever face was measured, and the conduction offsets on 40, many of them derived from measured gaps. They were 0.91 and 0.93 eV off (root mean square). Half of the valence offsets were within 0.38 eV, but 19 missed by over 1 eV, and the worst by 3.9 eV. Sorted afterwards, those with a face that is said to be made neutral by a partly filled plane, or with a warning of a field, did no better than predicting no change, and those with a gap of over 6 eV were about 1.2 eV off. The work and the dipole are unchecked. About a fifth of the library was added after this comparison: most of its magnets, ordered alloys and semimetals, every crystal of over 24 atoms, and those with Pr, Nd or a noble gas.", "properties": {"valence offset": {"bar": "missed, with a mean error in a change of 0.92 eV, against a bar of 0.35 and 1.76 for predicting no change", "least_change_taken_as_resolved": "0.95 eV"}, "conduction offset": {"bar": "missed, with a mean error in a change of 0.70 eV, against a bar of 0.35 and 1.42 for predicting no change", "least_change_taken_as_resolved": "0.95 eV"}}}, "known_limit": "Our DFT code often warns that a k-mesh, which is shifted off Γ, lacks the crystal's symmetry. For 107 bulk crystals with that warning, the HSE06 gaps were within 0.1 eV of VASP's. Its effect on the slabs is untested.", "warnings": ["Pb₂ZrTiO₆ is a small ordered cell, which stands for a crystal whose mixed atoms are usually disordered. Its gap and band edges may differ from a random one's by a few tenths of an eV.", "Nothing tests how far the two crystals would react in time, or whether this interface could be grown. Other faces, endings or oxygen contents can give very different values."], "caution": "Some of these results are doubtful; see the notes after them.", "substrate": {"formula": "Sr3P4", "space_group": "Fdd2", "lattice_lengths_A": [14.271, 17.356, 5.837], "face": "(110)", "cells_in_the_ending": 1, "outer_planes_before_relaxing": "P, Sr₂ at 0.7 Å, P₃ at 1.7 Å, Sr₂ at 2.6 Å", "on_the_relaxed_bare_face": "each element's outermost atom lies at a depth of 0.0 Å for P and 0.7 Å for Sr", "hse06_gap_eV": 1.5, "r2scan_rvv10_gap_without_spin_orbit_coupling_eV": 1.08, "spin_orbit_coupling_included": true, "bare_ionisation_energy_eV": 3.95, "bare_electron_affinity_eV": 2.45}, "film": {"formula": "Pb2ZrTiO6", "space_group": "I4mm", "lattice_lengths_A": [5.683, 5.683, 8.287], "face": "(110)", "cells_in_the_ending": 1, "outer_planes_before_relaxing": "ZrTiO₄, Pb₂O₂ at 2.0 Å", "on_the_relaxed_bare_face": "each element's outermost atom lies at a depth of 0.0 Å for O, 0.2 Å for Zr, 0.3 Å for Ti and 1.6 Å for Pb", "note": "The lattice lengths are the unstrained crystal's, and the bare levels the strained film's.", "hse06_gap_eV": 3.11, "r2scan_rvv10_gap_without_spin_orbit_coupling_eV": 2.58, "spin_orbit_coupling_included": true, "bare_ionisation_energy_eV": 6.14, "bare_electron_affinity_eV": 3.03}, "fit": "2 cells of Pb₂ZrTiO₆(110) on 1 of Sr₃P₄(110), with [1-11] along [001], in 65.6 Å² and 156 atoms; the film is strained by +1.7% and −3.2% in the plane and +0.8% along its normal", "values": {"valence_offset_eV": -2.1, "conduction_offset_eV": -0.48, "work_of_separation_J_per_m2": 1.17, "shortest_distance_across_A": 2.39, "interface_dipole_eV": 0.09, "alignment": "staggered (type II), with the lower conduction edge in Pb₂ZrTiO₆ and the higher valence edge in Sr₃P₄"}, "standard_errors": {}, "definitions": {"valence_offset_eV": "The film's valence edge less the substrate's.", "conduction_offset_eV": "The film's conduction edge less the substrate's.", "work_of_separation_J_per_m2": "The energy to part the interface into two relaxed slabs, with the film still strained.", "shortest_distance_across_A": "The shortest distance between an atom of the substrate and one of the film.", "interface_dipole_eV": "How far joining raises the film's levels against the substrate's, from where a common vacuum level puts them."}, "search": ["the learned potential PET-MAD, with D3's dispersion, relaxed 64 placings of 2 pairs of endings, and has a work of separation of 1.22 J/m² for this one", "Sr₃P₄ ends, before relaxing and in one cell of its face, in P, Sr₂ at 0.7 Å, P₃ at 1.7 Å, Sr₂ at 2.6 Å", "Pb₂ZrTiO₆ ends, before relaxing and in one cell of its face, in ZrTiO₄, Pb₂O₂ at 2.0 Å", "Pb₂ZrTiO₆'s indices are on its ordered cell's axes, and its (110) is the (100) face of its parent perovskite"], "other_endings": ["in the same DFT with Pb₂ZrTiO₆ ending in Pb₂O₂, ZrTiO₄ at 2.1 Å, which ranks 0.48 J/m² behind: valence offset −1.59 eV, conduction offset +0.03 eV, dipole +0.15 eV and work of separation 0.69 J/m², with a bare ionisation energy of 5.68 eV for Pb₂ZrTiO₆ and O–Sr nearest across (its joined cell's furthest atom, of O, moved 0.50 Å; less sure, for a field in a slab and a slab that may have changed form)"], "bonding": "shortest distance across 2.39 Å (Ti–P, the film's atom first); contacts within 1.17 times their covalent radii and 0.7 Å of both atoms' shortest: Ti–P 1.5 per nm² at 2.39 Å, O–Sr 7.6 per nm² at 2.50–2.67 Å, Zr–P 1.5 per nm² at 2.92 Å", "structure": {"cell_A": [[5.837, 0.0, 0.0], [0.0, 11.235, 0.0], [0.0, 0.0, 56.0]], "symbols": "P Sr Sr P P P Sr Sr P P P Sr Sr P P Sr Sr P P P Sr Sr P P P Sr Sr P P Sr Sr P P P Sr Sr P P P Sr Sr P P Sr Sr P P P Sr Sr P P P Sr Sr P O Pb Pb O Zr Ti O O O O O Pb Pb O Zr Ti O O O O O Pb Pb O Zr Ti O O O O O Pb Pb O Zr Ti O O O O O Pb Pb O Zr Ti O O O O O Pb Pb O Zr Ti O O O O O Pb Pb O Zr Ti O O O O O Pb Pb O Zr Ti O O O O O Pb Pb O Zr Ti O O O O O Pb Pb O Zr Ti O O O O", "substrate_atoms": 56, "positions_from_the_learned_potential_A": [[1.22, 2.71, 7.35], [1.42, 5.53, 8.16], [0.05, 0.09, 8.12], [5.67, 3.04, 9.02], [2.83, 10.35, 8.93], [1.48, 8.57, 8.9], [2.85, 2.29, 9.85], [4.36, 8.09, 10.11], [1.45, 7.2, 10.75], [2.93, 5.51, 10.71], [5.81, 1.63, 10.86], [0.01, 4.58, 11.74], [1.48, 10.21, 11.76], [1.43, 1.93, 12.53], [4.32, 9.47, 12.81], [4.39, 1.21, 13.53], [2.93, 6.79, 13.58], [2.91, 9.78, 14.5], [5.78, 5.91, 14.51], [4.37, 4.19, 14.53], [5.82, 9.06, 15.41], [1.44, 3.45, 15.41], [4.37, 2.7, 16.28], [5.78, 0.98, 16.3], [2.91, 8.35, 16.31], [2.93, 0.11, 17.24], [4.39, 5.68, 17.29], [4.32, 8.66, 18.0], [1.4, 4.93, 18.32], [1.47, 7.91, 19.04], [0.01, 2.26, 19.09], [5.83, 5.25, 20.02], [2.86, 1.38, 20.02], [1.45, 10.9, 20.04], [2.9, 4.53, 20.92], [4.36, 10.15, 20.92], [1.45, 9.4, 21.79], [2.86, 7.68, 21.81], [5.83, 3.82, 21.82], [0.01, 6.81, 22.75], [1.47, 1.15, 22.8], [1.41, 4.16, 23.5], [4.37, 0.4, 23.65], [4.41, 3.38, 24.6], [2.99, 8.91, 24.59], [2.93, 0.8, 25.31], [0.05, 7.98, 25.86], [4.37, 6.31, 25.75], [0.02, 11.2, 26.2], [1.42, 5.4, 26.42], [4.31, 4.82, 27.42], [5.79, 3.06, 27.51], [2.77, 10.66, 27.03], [3.03, 2.26, 28.44], [3.45, 7.97, 28.53], [4.36, 10.77, 28.48], [0.78, 7.9, 48.65], [0.64, 11.22, 48.63], [3.09, 8.43, 48.58], [2.93, 10.8, 48.54], [0.31, 8.17, 46.67], [3.31, 11.0, 46.7], [2.16, 9.14, 46.6], [4.42, 1.25, 46.74], [1.51, 0.66, 46.57], [4.86, 9.73, 46.79], [3.22, 10.75, 44.69], [3.18, 8.33, 44.62], [0.47, 11.14, 44.51], [0.43, 7.97, 44.57], [3.33, 10.98, 42.6], [0.39, 8.21, 42.6], [4.9, 0.97, 42.6], [1.82, 9.37, 42.6], [4.75, 9.35, 42.61], [1.72, 0.98, 42.6], [0.35, 7.96, 40.63], [0.47, 11.19, 40.66], [3.39, 8.38, 40.46], [3.27, 10.76, 40.51], [0.41, 8.17, 38.54], [3.31, 11.02, 38.55], [1.98, 9.4, 38.55], [4.74, 0.95, 38.55], [1.83, 0.93, 38.56], [4.63, 9.4, 38.55], [3.26, 10.77, 36.58], [3.39, 8.39, 36.61], [0.47, 11.19, 36.41], [0.35, 7.95, 36.46], [3.29, 11.01, 34.51], [0.47, 8.2, 34.55], [4.89, 1.01, 34.41], [1.85, 9.39, 34.56], [4.8, 9.36, 34.38], [1.78, 1.09, 34.6], [0.64, 7.84, 32.53], [0.11, 11.1, 32.28], [3.5, 8.3, 32.55], [3.2, 10.8, 32.44], [0.46, 7.97, 30.61], [3.07, 10.86, 30.53], [2.0, 9.35, 30.26], [4.65, 1.19, 30.8], [1.83, 0.99, 30.3], [4.85, 9.41, 30.87], [0.78, 2.28, 48.65], [0.64, 5.6, 48.63], [3.09, 2.81, 48.58], [2.93, 5.18, 48.54], [0.31, 2.56, 46.67], [3.31, 5.38, 46.7], [2.16, 3.52, 46.6], [4.42, 6.87, 46.74], [1.51, 6.28, 46.57], [4.86, 4.12, 46.79], [3.22, 5.14, 44.69], [3.18, 2.71, 44.62], [0.47, 5.52, 44.51], [0.43, 2.35, 44.57], [3.33, 5.36, 42.6], [0.39, 2.6, 42.6], [4.9, 6.59, 42.6], [1.82, 3.76, 42.6], [4.75, 3.74, 42.61], [1.72, 6.6, 42.6], [0.35, 2.34, 40.63], [0.47, 5.58, 40.66], [3.39, 2.76, 40.46], [3.27, 5.15, 40.51], [0.41, 2.55, 38.54], [3.31, 5.4, 38.55], [1.98, 3.78, 38.55], [4.74, 6.56, 38.55], [1.83, 6.55, 38.56], [4.63, 3.79, 38.55], [3.26, 5.15, 36.58], [3.39, 2.77, 36.61], [0.47, 5.57, 36.41], [0.35, 2.34, 36.46], [3.33, 5.32, 34.53], [0.41, 2.52, 34.46], [4.88, 6.62, 34.42], [1.74, 3.87, 34.5], [4.77, 3.78, 34.41], [1.73, 6.61, 34.61], [0.57, 2.49, 32.49], [0.45, 5.31, 32.8], [3.23, 2.55, 32.24], [3.09, 5.4, 32.38], [0.29, 2.65, 30.44], [3.28, 5.36, 30.57], [2.06, 3.78, 30.33], [4.67, 6.71, 30.3], [1.93, 6.56, 29.92], [4.69, 3.99, 30.62]], "relaxed_positions_A": [[1.22, 2.71, 7.35], [1.42, 5.53, 8.16], [0.05, 0.09, 8.12], [5.67, 3.04, 9.02], [2.83, 10.35, 8.93], [1.48, 8.57, 8.9], [2.85, 2.29, 9.85], [4.36, 8.09, 10.11], [1.45, 7.2, 10.75], [2.93, 5.51, 10.71], [5.81, 1.63, 10.86], [0.01, 4.58, 11.74], [1.48, 10.21, 11.76], [1.43, 1.93, 12.53], [4.32, 9.47, 12.81], [4.39, 1.21, 13.53], [2.93, 6.79, 13.58], [2.91, 9.78, 14.5], [5.78, 5.91, 14.51], [4.37, 4.19, 14.53], [5.82, 9.06, 15.41], [1.44, 3.45, 15.41], [4.37, 2.7, 16.28], [5.78, 0.98, 16.3], [2.91, 8.35, 16.31], [2.93, 0.11, 17.24], [4.39, 5.68, 17.29], [4.32, 8.66, 18.0], [1.4, 4.93, 18.32], [1.47, 7.91, 19.04], [0.01, 2.26, 19.09], [5.83, 5.25, 20.02], [2.86, 1.38, 20.02], [1.45, 10.9, 20.04], [2.9, 4.53, 20.92], [4.36, 10.15, 20.92], [1.45, 9.4, 21.79], [2.86, 7.68, 21.81], [5.83, 3.82, 21.82], [0.01, 6.81, 22.75], [1.47, 1.15, 22.8], [1.41, 4.15, 23.53], [4.33, 0.4, 23.67], [4.4, 3.36, 24.61], [2.97, 8.91, 24.58], [2.9, 0.8, 25.37], [-0.04, 7.95, 25.84], [4.33, 6.26, 25.75], [0.01, 11.14, 26.17], [1.39, 5.41, 26.48], [4.31, 4.83, 27.49], [5.76, 3.04, 27.55], [2.75, 10.62, 27.06], [2.98, 2.23, 28.36], [3.53, 7.97, 28.52], [4.36, 10.79, 28.48], [0.81, 7.9, 48.66], [0.68, 11.22, 48.63], [3.13, 8.43, 48.59], [2.97, 10.8, 48.54], [0.35, 8.18, 46.67], [3.34, 11.0, 46.7], [2.2, 9.14, 46.6], [4.45, 1.26, 46.75], [1.54, 0.67, 46.57], [4.9, 9.74, 46.79], [3.26, 10.76, 44.69], [3.22, 8.33, 44.62], [0.51, 11.15, 44.51], [0.46, 7.98, 44.57], [3.37, 10.98, 42.6], [0.43, 8.22, 42.6], [4.94, 0.98, 42.61], [1.86, 9.38, 42.61], [4.78, 9.36, 42.61], [1.75, 0.98, 42.6], [0.38, 7.96, 40.63], [0.51, 11.2, 40.67], [3.42, 8.39, 40.46], [3.31, 10.77, 40.52], [0.45, 8.17, 38.55], [3.35, 11.03, 38.55], [2.02, 9.4, 38.55], [4.78, 0.95, 38.55], [1.87, 0.93, 38.56], [4.67, 9.41, 38.55], [3.3, 10.77, 36.58], [3.43, 8.39, 36.62], [0.51, 11.19, 36.41], [0.39, 7.96, 36.47], [3.33, 11.02, 34.5], [0.51, 8.19, 34.53], [4.94, 1.02, 34.43], [1.89, 9.4, 34.57], [4.85, 9.36, 34.4], [1.82, 1.09, 34.6], [0.69, 7.85, 32.55], [0.15, 11.08, 32.25], [3.54, 8.3, 32.53], [3.29, 10.8, 32.45], [0.52, 7.96, 30.62], [3.12, 10.87, 30.51], [2.06, 9.32, 30.3], [4.7, 1.19, 30.79], [1.86, 0.99, 30.32], [4.92, 9.41, 30.86], [0.81, 2.28, 48.66], [0.68, 5.61, 48.63], [3.13, 2.82, 48.59], [2.97, 5.19, 48.54], [0.35, 2.56, 46.67], [3.34, 5.38, 46.7], [2.2, 3.52, 46.6], [4.45, 6.88, 46.75], [1.54, 6.28, 46.57], [4.9, 4.12, 46.79], [3.26, 5.14, 44.69], [3.22, 2.72, 44.62], [0.51, 5.53, 44.51], [0.46, 2.36, 44.57], [3.37, 5.37, 42.6], [0.43, 2.6, 42.6], [4.94, 6.6, 42.61], [1.86, 3.76, 42.61], [4.78, 3.74, 42.61], [1.75, 6.6, 42.6], [0.38, 2.35, 40.63], [0.51, 5.58, 40.67], [3.42, 2.77, 40.46], [3.31, 5.15, 40.52], [0.45, 2.56, 38.55], [3.35, 5.41, 38.55], [2.02, 3.79, 38.55], [4.78, 6.57, 38.55], [1.87, 6.55, 38.56], [4.67, 3.79, 38.55], [3.3, 5.16, 36.58], [3.43, 2.77, 36.62], [0.51, 5.58, 36.41], [0.39, 2.34, 36.47], [3.36, 5.33, 34.52], [0.44, 2.51, 34.45], [4.92, 6.62, 34.42], [1.77, 3.88, 34.53], [4.8, 3.79, 34.42], [1.78, 6.63, 34.64], [0.61, 2.52, 32.5], [0.47, 5.27, 32.78], [3.24, 2.55, 32.22], [3.08, 5.4, 32.37], [0.31, 2.65, 30.42], [3.3, 5.35, 30.55], [2.11, 3.76, 30.33], [4.68, 6.73, 30.35], [1.96, 6.55, 29.87], [4.74, 4.01, 30.67]], "largest_force_eV_per_A": 0.019}, "notes_on_the_results": {"warnings": ["The slab of Pb₂ZrTiO₆ carries a field, by which its levels are put 0.24 eV lower at the interface than in its middle. The values are less sure for that.", "In the joined cell, through much of the slab of Pb₂ZrTiO₆, some distances between neighbours have changed by about 0.3 Å beyond any strain, so it may no longer have the structure that is named.", "The comparison with measurements had no search of the whole zone, and took every spin–orbit shift from r²SCAN, so it doesn't test how the edges of Pb₂ZrTiO₆ are found here."]}, "run_times": ["structure search with the learned potential PET-MAD and D3 (156 atoms): 527 s on 16 vCPUs (AMD EPYC).", "r²SCAN+rVV10 potentials and edges of a bulk crystal in our DFT code, 2 runs (10 to 14 atoms): 7 to 8 s each on 16 vCPUs (AMD EPYC).", "HSE06 band edges of a bulk crystal in our DFT code, 2 runs (10 to 14 atoms): 17 to 39 s each on 16 vCPUs (AMD EPYC, Intel Xeon).", "r²SCAN+rVV10 relaxation of a slab in our DFT code, 5 runs (56 to 156 atoms): 89 to 922 s each on 16 vCPUs (Intel Xeon).", "r²SCAN+rVV10 single point of a slab in our DFT code, 5 runs (56 to 156 atoms): 43 to 290 s each on 16 vCPUs (Intel Xeon).", "HSE06 band edges of Sr₃P₄, at listed points and over the zone, in our DFT code (14 atoms): 28 s on 16 vCPUs (AMD EPYC).", "HSE06 band edges of Pb₂ZrTiO₆, at listed points and over the zone, in our DFT code (10 atoms): 21 s on 16 vCPUs (AMD EPYC).", "HSE06 band edges of Pb₂ZrTiO₆ over the zone, without and with spin–orbit coupling, each started from r²SCAN, in our DFT code (10 atoms): 351 s on 16 vCPUs (Intel Xeon)."]}